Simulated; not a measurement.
{"film": "amorphous In–Nb oxide (In:Nb = 5:1)", "defect": "an oxygen vacancy", "series": "Oxygen vacancies in amorphous In–Nb oxide (In:Nb = 5:1), from site to site", "method": "Plane-wave PAW DFT in our DFT code, at the one k-point (¼, ¼, ¼) and at the film's own fixed lattice. r²SCAN found the structures, with the middle of a smooth cutoff at 330 eV in the searches and then at 540 eV. HSE06, DD-PBE0 and HISS are single points at those structures, at 510 eV. DD-PBE0 has 1/ε∞ = 0.242 of exact exchange, by the film's calculated ε∞, and HISS is a double range-separated hybrid. An even number of electrons was relaxed without spin, and then tested for a lower magnetic state in r²SCAN, but in the hybrids' single points only at saddles with a narrow gap, and where Nb has about a fifth or more of r²SCAN's highest filled level. \"HSE06, relaxed\" is no single point, but has each structure converged again in HSE06. At each charge DFT relaxed starting structures about the site, and for a full shell that stayed there a learned potential proposed more. The lowest form at the site was taken, which needn't be the lowest in the cell. Where hops were searched, it then settled, step by step, into any lower minimum that it reaches with its electrons kept, either over less than 0.2 eV or, if that minimum is no hop away, by a way no higher than its lowest hop. Values are for the settled form unless they say otherwise. No search was made for single electrons on one or two Nb ions, which r²SCAN may not hold. A vacancy lies at that O site of the perfect film which is left over when all O are matched to those by the least movement, so it can move while trapped electrons stay on some of the same metals. An ionised one often settles at another site, and its main level then includes that move. Annealing, which wasn't done, would let an ionised one find lower sites and the glass close up further about it, and so raise its levels. Where no other start held two electrons, some moved metals or an O by 1 to 3 Å to make room for them, and how fast such a form arises is unknown. A hop moves an O or H by over 1.5 Å to another site, or changes what an H is bonded to. It keeps any trapped electrons at every minimum and saddle on its way, and in r²SCAN has a barrier back of at least 0.15 eV. Its barrier is r²SCAN's highest saddle over the start, with no zero-point energy or correction for images. Where it has several, those within 0.1 eV of that one were tested too, and some lower ones, as where its prefactor is large. Its rate adds the waiting time over any of them that lengthens the wait by a quarter or more in some method. An untested one may still be the slowest. A rate is along that one way, and counts no time in any minimum but the start. A hop's end may fall further. A single hop may be undone, so these aren't the activation energies of diffusion. Climbing-image nudged elastic bands (NEBs) ran towards the likeliest neighbouring minima. A saddle was sought at each hump, and any that converged was relaxed down both sides, until saddles, or NEBs with no hump, joined the two ends, or a few rounds had run. The lowest hops found are given, with each sort of end in turn. Rates are from harmonic transition-state theory with quantum modes and no thermal expansion, times Skodje and Truhlar's tunnelling factor for a parabolic barrier. A prefactor is one saddle's rate divided by exp(−barrier/kT), so it includes the zero-point energy, which the barrier leaves out. Every method's rate has r²SCAN's prefactor, in which any other mode within 15 cm⁻¹ of zero counts as 15. The modes are the whole cell's, at the lower cutoff. Structures and charges are r²SCAN's. A metal counts as bonded to O and to H within 2.65 and 2.45 Å for In and 2.65 and 2.35 Å for Nb. A bond to O is broken or made if it passes that by 0.15 Å on both sides. Coordinates are in Å from the O, the vacant site, the H or the middle of two H.", "film's_making": "The film is modelled by 6 cubic and periodic cells of 160 atoms, with no surface and no hydrogen of their own. They're fully oxidised (In at +3, Nb at +5), so no cation dopes them, and they have no carriers. A learned potential cooled each from a melt, at 30 K/ps from 1,900 to 700 K, at no pressure. Its cations began mixed at random, and cells so small can't show whether they would separate. r²SCAN relaxed the cells to zero pressure, though a cube keeps a shear stress, mostly of 1 to 2 GPa, and aged them: it put a vacancy (neutral, and +2) or a proton at each O, or a hydride beside each metal atom, relaxed, undid that and relaxed again, and kept forms that were over 0.04 eV lower with no O–O or metal–metal bond. A wider search can still find lower ones. A sputtered or ALD film isn't made so, and its structure may differ.", "known_errors": "A random sample of defects was repeated, across some tens of amorphous oxides of In or Sn with various other cations. At the same structures, 55 r²SCAN barriers differed in VASP by 0.04 eV (root mean square; 5% of their mean). Against the RPA at the same structures, 227 barriers differed by 14% of their mean in r²SCAN, 8% in HSE06, 7% in DD-PBE0 and 18% in HISS (root mean squares). On average r²SCAN's were 7% lower, and HISS's 7% higher. The following tests are of the same methods in amorphous In–Ga–Zn oxides, and not in this film. At 34 sites r²SCAN's search was repeated with twice the effort and another seed. Of their 50 lowest barriers, 37 stayed within 0.05 eV. The rest moved by a median of 24%, and three several-fold, mostly as the defect began in another form. At the full cutoff and with opposite finite differences, 12 hops' r²SCAN prefactors moved by 0.08 of a decade (root mean square; 20%), but the harmonic approximation itself wasn't tested. Converged again in cells eight times as large, in r²SCAN at the lower cutoff, 61 barriers moved by 0.10 eV (root mean square; 12% of their mean), and most where the defect rearranges the film widely. Nine more had saddles whose filled level lay over r²SCAN's conduction edge or within 0.3 eV of it, and at least four of those ionised. Even with their electrons kept at the defect, the nine fell by 25% on average (17% in HSE06 at those structures), and two by over 75%. ", "lab_check": "Nothing that this method gives for defects in this film has been checked against measurements. Against six measured amorphous oxides with Sn or Mg, HSE06's gaps were on average 31% too narrow, and HISS's and DD-PBE0's 12 and 15% off (root mean squares). What follows is of the same method in oxides of In, Ga and Zn alone. We found no measured barrier or rate that is known to be this defect's, so these values are unchecked. Models of films' anneals and transistors' drift that were built on like calculations have missed their tests against measurements.", "cell": {"atoms": "In50 Nb10 O100", "side_Å": 12.96, "film's_density_g/cm³": 6.45}, "site": "cell 6, site 133 (Nb2), an O that was chosen at random, apart from its cell's others", "charges": [{"charge": "+2", "start": {"vacant_O_site_in_the_perfect_film": {"its_metals_(and_how_many_O_each_has)": "Nb at 1.99 Å (6 O), Nb at 1.99 Å (5 O)", "Bader_charge_e": -1.27, "electron's_potential_energy_over_the_mean_at_O_eV": -0.32}}, "search": "13 relaxations at neighbouring places, 25 NEBs and 25 saddles", "hops": [{"hop": "the vacancy moves", "saddles_on_the_way": 2, "film's_change": {"furthest_move": "O by 1.87 Å", "move_over_0.5_Å": "9 O, 1 Nb and 1 In", "bonds_broken": "4 In–O and 4 Nb–O", "bonds_made": "5 In–O and 1 Nb–O"}, "saddle": {"its_unstable_mode_moves_most": "O", "moving_O's_metals": "Nb at 1.92 Å (5 O), In at 2.11 Å (6 O)", "atoms_within_3.5_Å_of_the_moving_O_xyz": "O 0.00 0.00 0.00; Nb -0.55 -1.80 -0.39; In 1.51 1.44 -0.36; O -2.38 -1.13 -0.36; In -2.13 0.66 -1.47; O 1.28 -2.26 -1.01; O 1.60 1.36 1.85; Nb -0.10 0.95 2.64; O -0.05 2.86 -0.50; O -0.96 -0.71 2.80; O -2.49 1.91 0.10; O -0.69 -3.02 0.96; O -0.90 -2.46 -2.16; O 3.37 0.23 -0.46", "imaginary_wavenumber_cm⁻¹": 70}, "end": {"metals_about_the_emptied_site": "In3Nb"}, "end_over_the_start_eV": {"r²SCAN": 0.6, "HSE06": 0.69, "DD-PBE0": 0.69, "HISS": 0.98, "HSE06, relaxed": 0.64}, "barrier_eV": {"r²SCAN": 0.89, "HSE06": 0.97, "DD-PBE0": 0.97, "HISS": 1.21, "HSE06, relaxed": 0.93}, "barrier's_range_across_methods": {"eV": 0.33, "percent_of_their_mean": 33}, "zero-point_change_eV": -0.04, "other_saddles_that_slow_it": [{"over_r²SCAN's_highest_eV": {"r²SCAN": -0.1, "HSE06": -0.04, "DD-PBE0": -0.05, "HISS": -0.01}, "imaginary_wavenumber_cm⁻¹": 37, "zero-point_change_eV": -0.05, "prefactor_THz": {"100 °C": 85.0, "250 °C": 77.0, "400 °C": 73.0}}], "rates": {"100 °C": {"prefactor_THz": 87.0, "log10_of_the_rate_per_second": {"r²SCAN": 1.9, "HSE06": 0.8, "DD-PBE0": 0.8, "HISS": -2.7, "HSE06, relaxed": 1.3}, "range_in_decades": 4.6}, "250 °C": {"prefactor_THz": 83.0, "log10_of_the_rate_per_second": {"r²SCAN": 5.3, "HSE06": 4.5, "DD-PBE0": 4.4, "HISS": 1.9, "HSE06, relaxed": 4.8}, "range_in_decades": 3.4}, "400 °C": {"prefactor_THz": 82.0, "log10_of_the_rate_per_second": {"r²SCAN": 7.2, "HSE06": 6.5, "DD-PBE0": 6.5, "HISS": 4.5, "HSE06, relaxed": 6.8}, "range_in_decades": 2.7}}, "notes": ["Its rates count the other saddle given too, while the barrier and the prefactor beside them are those of r²SCAN's highest alone. A height over it is from single points at both saddles, as the search left them, with spin tested only at a narrow gap. Relaxed HSE06 takes HSE06's."]}, {"hop": "the vacancy moves", "saddles_on_the_way": 1, "film's_change": {"furthest_move": "O by 2.14 Å", "move_over_0.5_Å": "8 O, 1 Nb and 1 In", "bonds_broken": "3 In–O and 4 Nb–O", "bonds_made": "6 In–O and 1 Nb–O"}, "saddle": {"its_unstable_mode_moves_most": "O", "moving_O's_metals": "Nb at 1.76 Å (4 O), Nb at 2.58 Å (6 O)", "atoms_within_3.5_Å_of_the_moving_O_xyz": "O 0.00 0.00 0.00; Nb 1.34 -1.12 0.21; Nb -1.01 2.29 0.62; O -0.90 0.17 -2.57; In -2.41 -0.31 -1.27; O -2.46 1.11 0.52; O -0.06 1.83 2.10; O 1.84 -0.76 1.96; O -0.89 2.45 -1.32; O 2.82 -0.40 -0.81; O -2.49 -1.59 0.40; O 0.57 -2.86 0.62; In -1.12 -2.63 1.79", "imaginary_wavenumber_cm⁻¹": 64}, "end": {"metals_about_the_emptied_site": "In2Nb"}, "end_over_the_start_eV": {"r²SCAN": 1.15, "HSE06": 1.23, "DD-PBE0": 1.24, "HISS": 1.56, "HSE06, relaxed": 1.2}, "barrier_eV": {"r²SCAN": 1.51, "HSE06": 1.56, "DD-PBE0": 1.56, "HISS": 1.82, "HSE06, relaxed": 1.48}, "barrier's_range_across_methods": {"eV": 0.34, "percent_of_their_mean": 21}, "zero-point_change_eV": -0.02, "rates": {"100 °C": {"prefactor_THz": 85.0, "log10_of_the_rate_per_second": {"r²SCAN": -6.4, "HSE06": -7.1, "DD-PBE0": -7.1, "HISS": -10.7, "HSE06, relaxed": -6.1}, "range_in_decades": 4.6}, "250 °C": {"prefactor_THz": 91.0, "log10_of_the_rate_per_second": {"r²SCAN": -0.5, "HSE06": -1.0, "DD-PBE0": -1.1, "HISS": -3.6, "HSE06, relaxed": -0.3}, "range_in_decades": 3.3}, "400 °C": {"prefactor_THz": 95.0, "log10_of_the_rate_per_second": {"r²SCAN": 2.7, "HSE06": 2.3, "DD-PBE0": 2.3, "HISS": 0.3, "HSE06, relaxed": 2.9}, "range_in_decades": 2.5}}}]}, {"charge": "0", "start": {"vacant_O_site_in_the_perfect_film": {"its_metals_(and_how_many_O_each_has)": "Nb at 1.99 Å (6 O), Nb at 1.99 Å (5 O)", "Bader_charge_e": -1.27, "electron's_potential_energy_over_the_mean_at_O_eV": -0.32}, "trapped_electrons": {"of_the_highest_filled_level": "In with 3 O has 26% (and gains 0.73 e), In with 4 O has 16% (and gains 0.39 e)", "closest_of_those_metals": "In–In at 2.88 Å, against 3.88 in the perfect film"}}, "search": "14 relaxations at neighbouring places, 21 NEBs and 31 saddles", "ionising": "It can give electrons to the conduction band. In r²SCAN the lowest such way found has its top 0.74 eV over the start. That is only an upper bound, and has no rate, since the band lies well over its true edge at this k-point. That way is lower than any hop that was found at this charge, so in r²SCAN it would probably ionise first.", "hops": [{"hop": "the vacancy moves", "saddles_on_the_way": 4, "at_the_highest": "a rearrangement on the way", "film's_change": {"furthest_move": "O by 1.84 Å", "move_over_0.5_Å": "15 O, 1 Nb and 3 In", "bonds_broken": "5 In–O and 3 Nb–O", "bonds_made": "10 In–O and 2 Nb–O"}, "saddle": {"its_unstable_mode_moves_most": "O", "moving_O's_metals": "In at 2.11 Å (5 O), Nb at 2.18 Å (5 O), In at 2.29 Å (5 O)", "atoms_within_3.5_Å_of_the_moving_O_xyz": "O 0.00 0.00 0.00; In 1.54 1.44 -0.19; Nb -0.56 -2.09 -0.26; In -1.79 0.61 -1.28; O -2.26 -1.17 -0.15; Nb -0.11 0.92 2.62; O 1.64 1.37 1.93; O -0.01 2.88 -0.36; O 1.38 -2.45 -0.79; O -1.11 -0.67 2.77; O -2.49 2.01 0.05; O -0.75 -2.33 -2.15; O -0.85 1.56 -2.87; O 3.33 0.28 -0.54", "imaginary_wavenumber_cm⁻¹": 55}, "end": {"trapped_electrons": {"of_the_highest_filled_level": "In with 4 O has 34% (and gains 0.91 e), Nb with 5 O has 8% (and gains 0.20 e)", "closest_of_those_metals": "In–Nb at 3.04 Å, against 3.46 in the perfect film"}, "metals_about_the_emptied_site": "In3Nb"}, "end_over_the_start_eV": {"r²SCAN": 1.33, "HSE06": 1.29, "DD-PBE0": 1.31, "HISS": 1.56, "HSE06, relaxed": 1.25}, "barrier_eV": {"r²SCAN": 1.53, "HSE06": 1.55, "DD-PBE0": 1.55, "HISS": 1.83, "HSE06, relaxed": 1.53}, "barrier's_range_across_methods": {"eV": 0.3, "percent_of_their_mean": 19}, "zero-point_change_eV": 0.0, "rates": {"100 °C": {"prefactor_THz": 3.4, "log10_of_the_rate_per_second": {"r²SCAN": -8.1, "HSE06": -8.4, "DD-PBE0": -8.5, "HISS": -12.1, "HSE06, relaxed": -8.1}, "range_in_decades": 4.1}, "250 °C": {"prefactor_THz": 3.7, "log10_of_the_rate_per_second": {"r²SCAN": -2.1, "HSE06": -2.4, "DD-PBE0": -2.4, "HISS": -5.0, "HSE06, relaxed": -2.1}, "range_in_decades": 2.9}, "400 °C": {"prefactor_THz": 3.8, "log10_of_the_rate_per_second": {"r²SCAN": 1.2, "HSE06": 1.0, "DD-PBE0": 0.9, "HISS": -1.1, "HSE06, relaxed": 1.2}, "range_in_decades": 2.3}}, "notes": ["At the end, in r²SCAN, the highest filled level lies over the conduction edge or within 0.3 eV of it, so in a larger cell the band may take its electrons."]}], "notes": ["The search went on past any minimum in which its electrons stayed on the same two metals, or in the same lone pair of a Sn, Sb or Ge, and counted that as its own site."]}], "note_on_the_runs": "A run of rough relaxations has up to four, with the time of all and the steps of the longest.", "run_times": ["rough r²SCAN relaxations of a search, in our DFT code, 8 runs (159 atoms): 159 to 839 s each on 4 vCPUs (AMD EPYC, Intel Xeon).", "rough r²SCAN bands, with their saddles and descents, in our DFT code, 46 runs (159 atoms): 297 to 6,677 s each on 4 vCPUs (AMD EPYC, Intel Xeon).", "r²SCAN saddle search and single point, in our DFT code, 4 runs (159 atoms): 263 to 992 s each on 8 vCPUs (AMD EPYC, AMD EPYC 9755).", "single points in HSE06, DD-PBE0, HISS, with the search for lower states, in our DFT code, 6 runs (159 atoms): 42 to 130 s each on one H100.", "HSE06 saddle search and single point, in our DFT code, 3 runs (159 atoms): 37 to 42 s each on one H100.", "r²SCAN relaxation and single point, in our DFT code, 3 runs (159 atoms): 271 to 520 s each on 8 vCPUs (AMD EPYC).", "HSE06 relaxation and single point, in our DFT code, 3 runs (159 atoms): 23 to 33 s each on one H100.", "the whole cell's rough r²SCAN force constants, by finite differences, in our DFT code, 6 runs (159 atoms): 147 to 178 s each on one H100.", "single points in r²SCAN, HSE06, DD-PBE0, HISS, with the search for lower states, in our DFT code, 2 runs (159 atoms): 45 to 49 s each on one H100."]}